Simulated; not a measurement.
{"material": "P6₃/mmc Nb₂AlC(0001) on R-3m B₆As(01-12)", "family": "metals on semiconductors and insulators", "design": {"substrate": "B6As", "film": "Nb2AlC", "fit": 1}, "method": "One abrupt interface between two stoichiometric slabs in vacuum, at 0 K, with the film strained to the substrate. Indices are on the axes of each space group's standard setting. Each crystal was relaxed beforehand in r²SCAN+rVV10 in VASP. The learned potential PET-MAD ranked its faces and endings, and with D3 chose the arrangement, and but for magnetic metals and some other magnets set the film's thinning and inner displacements and each slab's far face, which DFT holds as they are. r²SCAN+rVV10 in our DFT code (PAW, 480 eV, dipole correction) relaxed up to 6 Å on each side of the interface, and the same atoms of each slab alone, for up to three pairs of endings. The values are those of the pair with the highest work of separation less the cost of its two cuts, which is the potential's less what the bare slabs gain in DFT. Band edges are those of the unstrained bulk crystals in HSE06, plus any spin–orbit shift from r²SCAN in VASP, lined up by the atoms' potentials in each slab's middle, and followed to the interface along any field there.", "check_against_measurements": {"summary": "The barriers were compared with published measurements on 249 pairs, whatever face was measured and with a pair's two barriers related by its measured gap, and were 0.45 eV off for electrons and 0.53 for holes (root mean square), with the largest misses on wide gaps. Their differences between two substrates under one metal beat predicting none, though for electrons only narrowly without the gaps of over 5 eV, but those between two metals on one substrate didn't: they were 0.44 eV off against 0.38, though 70% of those measured at 0.2 eV or more had the right sign. The works were compared with those of 62 pairs, mostly from liquid drops on ceramics or glass and then raised by 28% (the median by which the solid metals' calculated surface energies exceed their liquids' measured surface tensions), and were 0.76 J/m² too high on average, most of all on nitrides, SiC and diamond, and their differences were worse than predicting none (1.04 against 0.54 J/m²). The dipole is unchecked. Where two metals' barriers were calculated to differ by 0.65 eV or more, the measured difference was typically a third of that, so a ranking of metals is the calculation's, and may not hold in real contacts. The 25 electron barriers that were calculated at 0.6 eV or less, with 1.5 eV or more for holes, were 0.5 eV too low on average. About a fifth of the library was added after this comparison: most of its magnets, ordered alloys and semimetals, every crystal of over 24 atoms, and those with Pr, Nd or a noble gas. Eleven electron barriers with those metals, seven of them Cr's, were then 0.77 eV off, or 0.43 without Cr on BN, which was 2.2 eV too low. Three more were stopped unfinished.", "properties": {"electron barrier": {"bar": "missed, with an error in a change of substrate of 0.63 eV, against a bar of 0.40 and 1.31 for predicting no change", "least_change_taken_as_resolved": "0.65 eV"}, "hole barrier": {"bar": "missed, with an error in a change of substrate of 0.80 eV, against a bar of 0.40 and 1.71 for predicting no change", "least_change_taken_as_resolved": "0.8 eV"}}, "failed": {"a barrier's change between two metals on one substrate": "an error of 0.44 eV, against a bar of 0.40 and 0.38 for predicting no change", "work of separation": "an error in a change of 1.04 J/m², against a bar of 0.45 and 0.54 for predicting no change"}}, "known_limit": "Against measurements of liquid metals on crystals with a gap, this method's works of separation did worse than predicting no change. They are those of ideal, clean faces, and can be many times the measured ones, above all on diamond, SiC and nitrides.", "warnings": ["Nothing tests how far the two crystals would react in time, or whether this interface could be grown. Other faces, endings or oxygen contents can give very different values."], "substrate": {"formula": "B6As", "space_group": "R-3m", "lattice_lengths_A": [6.13, 6.13, 11.879], "face": "(01-12)", "cells_in_the_ending": 1, "outer_planes_before_relaxing": "B₃, As at 0.6 Å, B₃ at 1.1 Å, B₃ at 1.7 Å", "on_the_relaxed_bare_face": "each element's outermost atom lies at a depth of 0.0 Å for B and 0.2 Å for As", "hse06_gap_eV": 3.39, "r2scan_rvv10_gap_without_spin_orbit_coupling_eV": 2.84, "spin_orbit_coupling_included": true, "bare_ionisation_energy_eV": 6.6, "bare_electron_affinity_eV": 3.21}, "film": {"formula": "Nb2AlC", "space_group": "P6_3/mmc", "lattice_lengths_A": [3.097, 3.097, 13.922], "face": "(0001)", "cells_in_the_ending": 1, "outer_planes_before_relaxing": "Nb, C at 1.3 Å, Nb at 2.5 Å", "on_the_relaxed_bare_face": "each element's outermost atom lies at a depth of 0.0 Å for Nb, 1.2 Å for C and 4.7 Å for Al", "note": "The lattice lengths are the unstrained crystal's, and the bare levels the strained film's.", "bare_work_function_eV": 4.86}, "fit": "4 cells of Nb₂AlC(0001) on 1 of B₆As(01-12), with [1-100] along [01-1-1], in 32.6 Å² and 102 atoms; the film is strained by −1.0% and −1.0% in the plane and +0.9% along its normal", "values": {"electron_barrier_eV": 1.08, "hole_barrier_eV": 2.31, "work_of_separation_J_per_m2": 4.63, "shortest_distance_across_A": 2.36, "interface_dipole_eV": 0.57}, "standard_errors": {}, "definitions": {"electron_barrier_eV": "The substrate's conduction edge less the Fermi level.", "hole_barrier_eV": "The Fermi level less the substrate's valence edge.", "work_of_separation_J_per_m2": "The energy to part the interface into two relaxed slabs, with the film still strained.", "shortest_distance_across_A": "The shortest distance between an atom of the substrate and one of the film.", "interface_dipole_eV": "How far joining raises the film's levels against the substrate's, from where a common vacuum level puts them."}, "search": ["the learned potential PET-MAD, with D3's dispersion, relaxed 32 placings of 2 pairs of endings, and has a work of separation of 5.45 J/m² for this one", "B₆As ends, before relaxing and in one cell of its face, in B₃, As at 0.6 Å, B₃ at 1.1 Å, B₃ at 1.7 Å", "Nb₂AlC ends, before relaxing and in one cell of its face, in Nb, C at 1.3 Å, Nb at 2.5 Å"], "other_endings": [], "bonding": "shortest distance across 2.36 Å (Nb–B, the film's atom first); contacts within 1.17 times their covalent radii and 0.7 Å of both atoms' shortest: Nb–B 24.6 per nm² at 2.36–2.75 Å, Nb–As 9.2 per nm² at 2.66–2.85 Å", "structure": {"cell_A": [[5.311, 0.0, 0.0], [0.0, 6.13, 0.0], [0.0, 0.0, 46.08]], "symbols": "B B B As B B B B B B As B B B B B B As B B B B B B As B B B B B B As B B B B B B As B B B B B B As B B B B B B As B B B B B B As B B B B B B As B B B Al Nb C Nb Al Nb C Nb Al Nb C Nb Al Nb C Nb Al Nb C Nb Al Nb C Nb Al Nb C Nb Al Nb C Nb", "substrate_atoms": 70, "positions_from_the_learned_potential_A": [[3.68, 3.07, 7.09], [5.07, 2.26, 7.19], [5.07, 3.87, 7.19], [2.55, 6.13, 7.25], [3.62, 1.59, 7.94], [3.62, 4.54, 7.95], [0.92, 3.07, 8.27], [2.63, 3.07, 8.45], [5.21, 4.5, 8.76], [5.21, 1.63, 8.76], [0.97, 0.0, 9.1], [3.73, 4.02, 9.67], [3.73, 2.11, 9.67], [5.23, 3.07, 9.76], [1.86, 0.0, 10.88], [3.35, 5.18, 10.95], [3.35, 0.95, 10.95], [0.89, 3.06, 11.5], [1.88, 4.75, 11.91], [1.88, 1.38, 11.91], [4.44, 0.0, 12.16], [0.88, 0.0, 12.41], [3.44, 1.38, 12.66], [3.44, 4.75, 12.66], [4.43, 3.06, 13.08], [1.98, 0.95, 13.63], [1.98, 5.18, 13.63], [3.48, 0.0, 13.7], [0.07, 3.06, 14.83], [1.58, 2.12, 14.9], [1.58, 4.01, 14.9], [4.44, 0.0, 15.45], [0.11, 1.68, 15.87], [0.11, 4.45, 15.87], [2.67, 3.06, 16.12], [4.42, 3.06, 16.36], [1.67, 4.45, 16.62], [1.67, 1.68, 16.62], [2.66, 0.0, 17.04], [0.21, 4.01, 17.59], [0.21, 2.12, 17.59], [1.71, 3.06, 17.65], [3.61, 0.0, 18.79], [5.11, 5.18, 18.85], [5.11, 0.95, 18.85], [2.66, 3.06, 19.4], [3.65, 4.75, 19.83], [3.65, 1.38, 19.83], [0.9, 0.0, 20.08], [2.65, 0.0, 20.32], [5.21, 1.38, 20.57], [5.21, 4.75, 20.57], [0.89, 3.06, 20.99], [3.75, 0.95, 21.54], [3.75, 5.18, 21.54], [5.23, 6.13, 21.6], [1.86, 3.06, 22.73], [3.36, 2.11, 22.81], [3.36, 4.02, 22.81], [0.92, 6.13, 23.3], [1.88, 1.67, 23.76], [1.88, 4.46, 23.76], [4.44, 3.06, 24.01], [0.87, 3.06, 24.27], [3.44, 4.47, 24.57], [3.44, 1.66, 24.57], [4.52, 6.13, 25.07], [1.94, 4.0, 25.44], [1.94, 2.13, 25.44], [3.56, 3.06, 25.54], [4.29, 6.13, 38.99], [3.4, 1.53, 36.76], [2.51, 6.12, 35.51], [4.28, 6.12, 34.24], [3.4, 1.53, 32.0], [4.29, 6.13, 29.75], [2.51, 6.13, 28.54], [3.39, 1.52, 27.26], [4.29, 3.06, 38.99], [3.4, 4.59, 36.76], [2.51, 3.06, 35.51], [4.28, 3.06, 34.24], [3.4, 4.59, 32.0], [4.28, 3.06, 29.74], [2.49, 3.06, 28.48], [3.39, 4.61, 27.26], [1.64, 1.53, 38.99], [0.74, 3.06, 36.76], [5.16, 1.53, 35.51], [1.63, 1.53, 34.24], [0.74, 3.06, 32.0], [1.63, 1.53, 29.75], [5.18, 1.51, 28.52], [0.72, 3.06, 27.25], [1.64, 4.59, 38.99], [0.74, 6.12, 36.76], [5.16, 4.59, 35.51], [1.63, 4.59, 34.24], [0.74, 6.13, 32.0], [1.63, 4.59, 29.75], [5.17, 4.61, 28.52], [0.77, 6.13, 27.24]], "relaxed_positions_A": [[3.68, 3.07, 7.09], [5.07, 2.26, 7.19], [5.07, 3.87, 7.19], [2.55, 6.13, 7.25], [3.62, 1.59, 7.94], [3.62, 4.54, 7.95], [0.92, 3.07, 8.27], [2.63, 3.07, 8.45], [5.21, 4.5, 8.76], [5.21, 1.63, 8.76], [0.97, 0.0, 9.1], [3.73, 4.02, 9.67], [3.73, 2.11, 9.67], [5.23, 3.07, 9.76], [1.86, 0.0, 10.88], [3.35, 5.18, 10.95], [3.35, 0.95, 10.95], [0.89, 3.06, 11.5], [1.88, 4.75, 11.91], [1.88, 1.38, 11.91], [4.44, 0.0, 12.16], [0.88, 0.0, 12.41], [3.44, 1.38, 12.66], [3.44, 4.75, 12.66], [4.43, 3.06, 13.08], [1.98, 0.95, 13.63], [1.98, 5.18, 13.63], [3.48, 0.0, 13.7], [0.07, 3.06, 14.83], [1.58, 2.12, 14.9], [1.58, 4.01, 14.9], [4.44, 0.0, 15.45], [0.11, 1.68, 15.87], [0.11, 4.45, 15.87], [2.67, 3.06, 16.12], [4.42, 3.06, 16.36], [1.67, 4.45, 16.62], [1.67, 1.68, 16.62], [2.66, 0.0, 17.04], [0.21, 4.01, 17.59], [0.21, 2.12, 17.59], [1.71, 3.06, 17.65], [3.61, 0.0, 18.79], [5.11, 5.18, 18.85], [5.11, 0.95, 18.85], [2.66, 3.06, 19.4], [3.65, 4.75, 19.83], [3.65, 1.38, 19.83], [0.9, 0.0, 20.08], [2.65, 0.0, 20.32], [5.21, 1.38, 20.57], [5.21, 4.75, 20.57], [0.89, 3.06, 20.99], [3.75, 0.95, 21.55], [3.75, 5.18, 21.55], [5.25, 6.13, 21.61], [1.86, 3.06, 22.73], [3.34, 2.1, 22.82], [3.34, 4.03, 22.82], [0.88, 6.13, 23.35], [1.87, 1.67, 23.76], [1.87, 4.46, 23.76], [4.43, 3.06, 24.02], [0.85, 3.06, 24.23], [3.43, 4.47, 24.57], [3.43, 1.66, 24.57], [4.48, 6.13, 25.14], [1.94, 3.97, 25.44], [1.94, 2.16, 25.44], [3.51, 3.06, 25.55], [4.3, 6.13, 39.07], [3.4, 1.53, 36.83], [2.52, 6.13, 35.59], [4.29, 6.13, 34.32], [3.4, 1.53, 32.07], [4.29, 6.13, 29.81], [2.5, 6.13, 28.58], [3.42, 1.51, 27.31], [4.3, 3.06, 39.07], [3.4, 4.59, 36.83], [2.52, 3.06, 35.59], [4.29, 3.06, 34.32], [3.4, 4.6, 32.07], [4.29, 3.06, 29.81], [2.5, 3.06, 28.54], [3.42, 4.62, 27.32], [1.65, 1.53, 39.07], [0.75, 3.06, 36.83], [5.17, 1.53, 35.59], [1.63, 1.53, 34.32], [0.75, 3.06, 32.07], [1.64, 1.53, 29.81], [5.19, 1.51, 28.58], [0.73, 3.06, 27.33], [1.65, 4.6, 39.07], [0.75, 6.13, 36.83], [5.17, 4.59, 35.59], [1.63, 4.59, 34.32], [0.75, 6.13, 32.07], [1.64, 4.6, 29.81], [5.19, 4.62, 28.58], [0.75, 6.13, 27.29]], "largest_force_eV_per_A": 0.045}, "run_times": ["structure search with the learned potential PET-MAD and D3 (102 atoms): 194 s on 16 vCPUs (AMD EPYC).", "r²SCAN+rVV10 potentials and edges of a bulk crystal in our DFT code (14 atoms): 6 s on 16 vCPUs (AMD EPYC).", "HSE06 band edges of a bulk crystal in our DFT code (14 atoms): 7 s on 16 vCPUs (AMD EPYC).", "r²SCAN+rVV10 relaxation of a slab in our DFT code, 3 runs (32 to 102 atoms): 45 to 189 s each on 16 vCPUs (AMD EPYC, Intel Xeon).", "r²SCAN+rVV10 single point of a slab in our DFT code, 3 runs (32 to 102 atoms): 25 to 102 s each on 16 vCPUs (AMD EPYC)."]}